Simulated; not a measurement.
{"material": "amorphous Si₇₆Ta₁₉Ti₅ oxide", "family": "silicate, aluminate and oxynitride glasses", "design": {"Al": 0, "Mg": 0, "Sr": 0, "La": 0, "Y": 0, "Sc": 0, "Ta": 19, "Ti": 5, "nitrogen": 0}, "nominal_atomic_percent": {"Si": 24.56, "Ta": 6.14, "Ti": 1.62, "O": 67.69}, "method": "One small cell of this glass, which a learned potential quenched from the melt. r²SCAN in the DFT code relaxed the atoms without spin, in a cell whose volume the potential had set, and HSE06 was run on the result. A gap lies between a cell's highest filled and lowest empty levels at Γ, so tail and defect states count. The formation energy is from the elements' crystals and O₂ and N₂ molecules, with no correction. The quench is many orders of magnitude faster than any real melt's, and the glass has no hydrogen or pores, so a deposited film may be denser or lighter. This composition may crystallise or unmix when it is really melted.", "check_against_measurements": "None of these values has been checked against measurements.", "atoms_in_the_cell": {"O": 55, "Si": 19, "Ta": 6, "Ti": 1}, "shows_crystalline_order": false, "formation_energy_ev_per_atom": -2.932, "r2scan_gap_ev": 3.649, "hse06_gap_ev": 4.812, "relaxation": {"converged": true, "steps": 8, "energy_change_ev": -0.254, "largest_force_left_ev_per_angstrom": 0.033}, "structure_from_the_learned_potential": {"cubic_cell_side_angstrom": 10.834, "positions_angstrom": {"O": [[7.09, 3.444, 1.811], [0.817, 2.891, 3.765], [6.367, 7.438, 6.126], [6.404, 7.646, 8.718], [0.689, 8.574, 10.263], [0.0, 6.167, 9.531], [2.365, 1.471, 9.649], [2.573, 6.77, 10.373], [3.701, 3.513, 0.655], [8.141, 5.795, 9.229], [9.217, 1.48, 8.592], [10.722, 5.403, 3.582], [9.002, 4.018, 5.577], [2.461, 9.277, 6.032], [10.29, 10.795, 0.03], [8.879, 0.017, 6.43], [5.508, 5.566, 10.024], [4.13, 7.843, 7.451], [10.669, 10.158, 8.299], [5.53, 10.478, 2.075], [7.242, 7.32, 0.32], [6.414, 8.162, 3.139], [9.752, 6.359, 7.134], [2.49, 4.972, 3.624], [2.277, 0.259, 4.124], [8.922, 8.833, 9.787], [4.144, 0.518, 5.983], [9.751, 4.023, 8.401], [2.858, 9.921, 8.562], [8.582, 6.894, 4.65], [4.403, 9.482, 4.2], [0.6, 4.485, 5.915], [6.566, 1.39, 6.644], [5.884, 9.784, 7.263], [0.035, 2.709, 10.347], [2.41, 4.335, 9.616], [1.128, 4.188, 1.461], [9.393, 1.697, 4.496], [6.615, 9.813, 10.615], [8.543, 1.264, 1.536], [1.625, 7.637, 8.021], [0.199, 1.52, 6.749], [6.938, 10.386, 4.302], [6.769, 2.331, 4.162], [4.686, 0.999, 8.475], [8.579, 9.426, 1.499], [8.253, 3.025, 10.395], [4.138, 10.69, 10.74], [4.824, 3.831, 3.186], [1.905, 1.542, 1.478], [4.744, 6.24, 4.215], [4.032, 5.932, 1.679], [6.206, 1.494, 0.313], [7.054, 4.979, 3.881], [10.585, 10.822, 2.636]], "Si": [[7.522, 2.299, 0.785], [5.327, 0.471, 7.109], [5.703, 8.189, 7.398], [4.017, 5.249, 3.158], [1.088, 4.434, 3.033], [3.311, 10.292, 5.082], [7.83, 8.828, 0.167], [10.37, 9.584, 9.788], [9.546, 2.806, 9.455], [5.61, 0.01, 0.513], [1.246, 7.216, 9.557], [6.824, 6.521, 9.784], [6.429, 3.612, 3.268], [2.745, 8.684, 7.525], [3.47, 0.359, 9.354], [9.622, 5.632, 8.595], [5.8, 9.642, 3.402], [9.494, 10.792, 1.446], [9.943, 0.529, 7.515]], "Ta": [[3.758, 5.249, 10.729], [1.879, 2.917, 0.004], [6.612, 6.763, 4.386], [9.837, 5.678, 5.34], [10.584, 2.855, 5.486], [7.725, 0.995, 5.165]], "Ti": [[1.165, 1.086, 2.975]]}}, "structure_relaxed_by_dft": {"cubic_cell_side_angstrom": 10.834, "positions_angstrom": {"O": [[7.051, 3.443, 1.82], [0.816, 2.864, 3.79], [6.329, 7.425, 6.112], [6.425, 7.65, 8.708], [0.714, 8.571, 10.234], [10.834, 6.172, 9.504], [2.396, 1.454, 9.684], [2.59, 6.75, 10.297], [3.725, 3.507, 0.588], [8.153, 5.797, 9.244], [9.172, 1.473, 8.605], [10.743, 5.377, 3.579], [9.018, 4.106, 5.509], [2.497, 9.25, 6.017], [10.307, 10.782, 0.039], [8.861, 0.031, 6.438], [5.532, 5.559, 10.034], [4.13, 7.821, 7.49], [10.682, 10.188, 8.299], [5.558, 10.482, 2.081], [7.252, 7.333, 0.309], [6.427, 8.147, 3.111], [9.721, 6.335, 7.13], [2.48, 4.956, 3.667], [2.318, 0.222, 4.122], [8.952, 8.834, 9.785], [4.143, 0.513, 6.0], [9.722, 4.012, 8.392], [2.883, 9.917, 8.54], [8.559, 6.881, 4.633], [4.462, 9.466, 4.235], [0.605, 4.521, 5.94], [6.556, 1.397, 6.658], [5.873, 9.776, 7.24], [0.027, 2.697, 10.314], [2.334, 4.345, 9.65], [1.182, 4.141, 1.478], [9.321, 1.789, 4.599], [6.656, 9.832, 10.611], [8.503, 1.241, 1.503], [1.604, 7.644, 7.981], [0.171, 1.571, 6.773], [6.99, 10.362, 4.276], [6.729, 2.318, 4.169], [4.707, 0.988, 8.504], [8.608, 9.42, 1.49], [8.231, 3.044, 10.406], [4.152, 10.634, 10.743], [4.791, 3.831, 3.204], [1.95, 1.54, 1.531], [4.74, 6.264, 4.176], [3.963, 5.906, 1.687], [6.171, 1.503, 0.308], [7.005, 4.984, 3.875], [10.554, 0.072, 2.651]], "Si": [[7.491, 2.299, 0.789], [5.321, 0.468, 7.12], [5.692, 8.182, 7.399], [3.984, 5.241, 3.177], [1.1, 4.42, 3.037], [3.341, 10.278, 5.086], [7.86, 8.829, 0.158], [10.395, 9.591, 9.782], [9.513, 2.803, 9.458], [5.626, 10.834, 0.507], [1.252, 7.209, 9.522], [6.827, 6.522, 9.787], [6.39, 3.609, 3.28], [2.752, 8.671, 7.514], [3.488, 0.334, 9.367], [9.62, 5.626, 8.587], [5.828, 9.631, 3.393], [9.494, 10.799, 1.443], [9.926, 0.548, 7.52]], "Ta": [[3.769, 5.248, 10.741], [1.869, 2.93, 10.808], [6.594, 6.768, 4.383], [9.869, 5.731, 5.32], [10.615, 2.915, 5.51], [7.689, 0.997, 5.179]], "Ti": [[1.207, 1.073, 2.982]]}}, "run_times": ["a learned potential's quench at 7 K/ps in LAMMPS, 4 melts to a run, 4 runs (399 to 400 atoms): 2,515 to 4,075 s each on 4 vCPUs (AMD EPYC, Intel Xeon).", "a learned potential's quench of 6 small cells in LAMMPS (80 atoms): 189 s on 4 vCPUs (AMD EPYC).", "r²SCAN relaxation, 6 runs (77 to 81 atoms): 26 to 129 s each on 16 vCPUs (AMD EPYC, Intel Xeon).", "r²SCAN single point, 6 runs (77 to 81 atoms): 8 to 14 s each on 16 vCPUs (Intel Xeon).", "HSE06 single point, 6 runs (77 to 81 atoms): 19 to 45 s each on 16 vCPUs (Intel Xeon)."]}